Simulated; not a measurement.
{"material": "Fm-3m GeTe(110) on P3₂21 SiO₂(01-11)", "family": "junctions of semiconductors and insulators", "design": {"substrate": "SiO2", "film": "GeTe Fm-3m", "fit": 1}, "method": "One abrupt interface between two stoichiometric slabs in vacuum, at 0 K, with the film strained to the substrate. Indices are on the axes of each space group's standard setting. Each crystal was relaxed beforehand in r²SCAN+rVV10 in VASP. The learned potential PET-MAD ranked its faces and endings, and with D3 chose the arrangement, and but for magnetic metals and some other magnets set the film's thinning and inner displacements and each slab's far face, which DFT holds as they are. r²SCAN+rVV10 in our DFT code (PAW, 480 eV, dipole correction) relaxed up to 6 Å on each side of the interface, and the same atoms of each slab alone, for up to three pairs of endings. The values are those of the pair with the highest work of separation less the cost of its two cuts, which is the potential's less what the bare slabs gain in DFT. Band edges are those of the unstrained bulk crystals in HSE06, plus any spin–orbit shift from r²SCAN in VASP, lined up by the atoms' potentials in each slab's middle, and followed to the interface along any field there.", "check_against_measurements": {"summary": "The valence offsets were compared with published measurements on 103 pairs, whatever face was measured, and the conduction offsets on 40, many of them derived from measured gaps. They were 0.91 and 0.93 eV off (root mean square). Half of the valence offsets were within 0.38 eV, but 19 missed by over 1 eV, and the worst by 3.9 eV. Sorted afterwards, those with a face that is said to be made neutral by a partly filled plane, or with a warning of a field, did no better than predicting no change, and those with a gap of over 6 eV were about 1.2 eV off. The work and the dipole are unchecked. About a fifth of the library was added after this comparison: most of its magnets, ordered alloys and semimetals, every crystal of over 24 atoms, and those with Pr, Nd or a noble gas.", "properties": {"valence offset": {"bar": "missed, with a mean error in a change of 0.92 eV, against a bar of 0.35 and 1.76 for predicting no change", "least_change_taken_as_resolved": "0.95 eV"}, "conduction offset": {"bar": "missed, with a mean error in a change of 0.70 eV, against a bar of 0.35 and 1.42 for predicting no change", "least_change_taken_as_resolved": "0.95 eV"}}}, "known_limit": "Our DFT code often warns that a k-mesh, which is shifted off Γ, lacks the crystal's symmetry. For 107 bulk crystals with that warning, the HSE06 gaps were within 0.1 eV of VASP's. Its effect on the slabs is untested.", "warnings": ["Spin–orbit coupling may close or invert GeTe's gap, which these edges don't allow for, so they may be out by a few tenths of an eV.", "Nothing tests how far the two crystals would react in time, or whether this interface could be grown. Other faces, endings or oxygen contents can give very different values."], "caution": "Some of these results are doubtful; see the notes after them.", "substrate": {"formula": "SiO2", "space_group": "P3_221", "lattice_lengths_A": [4.874, 4.874, 5.383], "face": "(01-11)", "cells_in_the_ending": 1, "outer_planes_before_relaxing": "O, SiO at 0.9 Å, SiO₂ at 1.3 Å, SiO at 1.7 Å", "on_the_relaxed_bare_face": "each element's outermost atom lies at a depth of 0.0 Å for O and 0.9 Å for Si", "hse06_gap_eV": 7.86, "r2scan_rvv10_gap_without_spin_orbit_coupling_eV": 6.59, "spin_orbit_coupling_included": false, "bare_ionisation_energy_eV": 9.21, "bare_electron_affinity_eV": 1.35}, "film": {"formula": "GeTe", "space_group": "Fm-3m", "lattice_lengths_A": [5.945, 5.945, 5.945], "face": "(110)", "cells_in_the_ending": 1, "outer_planes_before_relaxing": "GeTe, GeTe at 2.1 Å", "on_the_relaxed_bare_face": "each element's outermost atom lies at a depth of 0.0 Å for Te and 0.3 Å for Ge", "note": "The lattice lengths are the unstrained crystal's, and the bare levels the strained film's.", "hse06_gap_eV": 0.28, "r2scan_rvv10_gap_without_spin_orbit_coupling_eV": 0.12, "spin_orbit_coupling_included": true, "bare_ionisation_energy_eV": 4.55, "bare_electron_affinity_eV": 4.26}, "fit": "4 cells of GeTe(110) on 3 of SiO₂(01-11), with [1-12] along [1-213], in 100.0 Å² and 250 atoms; the film is strained by +0.4% and −0.4% in the plane and +0.2% along its normal", "values": {"valence_offset_eV": 4.34, "conduction_offset_eV": -3.25, "work_of_separation_J_per_m2": 0.15, "shortest_distance_across_A": 1.85, "interface_dipole_eV": -0.33, "alignment": "straddling (type I), with the lower conduction edge in GeTe and the higher valence edge in GeTe"}, "standard_errors": {"valence_offset_eV": 0.16, "conduction_offset_eV": 0.16, "interface_dipole_eV": 0.16}, "definitions": {"valence_offset_eV": "The film's valence edge less the substrate's.", "conduction_offset_eV": "The film's conduction edge less the substrate's.", "work_of_separation_J_per_m2": "The energy to part the interface into two relaxed slabs, with the film still strained.", "shortest_distance_across_A": "The shortest distance between an atom of the substrate and one of the film.", "interface_dipole_eV": "How far joining raises the film's levels against the substrate's, from where a common vacuum level puts them.", "standard_errors": "Rough allowances for tied endings, a field in a slab, charge in r²SCAN's bands or a semimetal's gap on the k-mesh. They aren't statistical, and leave out the method's own error."}, "search": ["the learned potential PET-MAD, with D3's dispersion, relaxed 32 placings, and has a work of separation of 0.23 J/m² for this one", "SiO₂ ends, before relaxing and in one cell of its face, in O, SiO at 0.9 Å, SiO₂ at 1.3 Å, SiO at 1.7 Å", "GeTe ends, before relaxing and in one cell of its face, in GeTe, GeTe at 2.1 Å"], "other_endings": [], "bonding": "shortest distance across 1.85 Å (Ge–O, the film's atom first); contacts within 1.17 times their covalent radii and 0.7 Å of both atoms' shortest: Ge–O 2.0 per nm² at 1.85–1.87 Å, Te–O 1.0 per nm² at 2.04 Å, Ge–Si 2.0 per nm² at 2.49–2.55 Å, Te–Si 1.0 per nm² at 2.53 Å", "structure": {"cell_A": [[-2.437, 6.84, 0.0], [-12.185, -6.84, 0.0], [0.0, 0.0, 56.0]], "symbols": "O Si O O Si O O Si O O Si O O Si O O Si O O Si O O Si O O Si O O Si O O Si O O Si O O Si O O Si O O Si O O Si O O Si O O Si O O Si O O Si O O Si O O Si O O Si O O Si O O Si O O Si O O Si O O Si O O Si O O Si O O Si O O Si O O Si O O Si O O Si O O Si O O Si O O Si O O Si O O Si O O Si O O Si O O Si O O Si O O Si O O Si O O Si O O Si O O Si O O Si O O Si O O Si O O Si O O Si O Ge Te Ge Te Ge Te Ge Te Ge Te Ge Te Ge Te Ge Te Ge Te Ge Te Ge Te Ge Te Ge Te Ge Te Ge Te Ge Te Ge Te Ge Te Ge Te Ge Te Ge Te Ge Te Ge Te Ge Te Ge Te Ge Te Ge Te Ge Te Ge Te Ge Te Ge Te Ge Te Ge Te Ge Te Ge Te Ge Te Ge Te Ge Te Ge Te Ge Te Ge Te Ge Te Ge Te Ge Te", "substrate_atoms": 162, "positions_from_the_learned_potential_A": [[-3.77, -1.36, 7.03], [-5.94, 0.56, 9.0], [-7.94, 3.47, 7.83], [-4.99, 1.62, 8.3], [-4.58, -2.02, 8.15], [-7.45, 0.99, 8.85], [-3.23, 5.86, 8.94], [-8.44, 2.27, 8.72], [-6.17, 4.31, 9.5], [-8.65, 2.71, 10.28], [-6.15, 4.7, 11.04], [-5.6, 0.84, 10.95], [-2.73, -0.87, 11.32], [-4.7, 2.24, 11.47], [-5.13, -1.7, 11.67], [-5.73, 3.39, 11.9], [-1.28, -0.51, 11.89], [-8.64, 1.92, 12.73], [-1.33, -0.19, 13.47], [-8.62, 2.18, 14.32], [-3.2, -1.73, 14.47], [-7.66, 3.44, 14.64], [-2.26, -0.44, 14.76], [-5.22, 2.52, 14.87], [-8.07, 0.85, 15.04], [-6.18, 3.78, 15.19], [-1.33, -0.68, 16.05], [-6.2, 4.04, 16.79], [-1.31, -0.42, 17.64], [-8.07, 2.51, 17.79], [-5.22, 0.84, 17.96], [-7.14, 3.8, 18.08], [-2.78, -0.09, 18.19], [-3.2, 5.08, 18.36], [-8.62, 1.18, 18.51], [-6.2, 3.55, 19.37], [-8.64, 1.44, 20.11], [-6.17, 3.81, 20.97], [-0.77, -0.07, 21.11], [-5.2, 5.07, 21.29], [-4.71, 1.18, 21.38], [-5.2, -2.69, 21.54], [-5.62, 2.47, 21.68], [-3.72, 5.42, 21.82], [-8.57, 1.18, 22.74], [-3.7, 5.68, 23.42], [-8.61, 1.34, 24.34], [-5.62, 4.08, 24.24], [-7.6, 2.51, 24.85], [-4.66, 5.33, 24.66], [-5.25, 1.41, 24.73], [-3.19, -0.22, 24.96], [-6.03, 2.8, 25.16], [-3.84, 4.94, 25.99], [-13.51, -1.36, 7.03], [-1.07, 0.56, 9.0], [-3.07, 3.47, 7.83], [-12.3, -5.22, 8.3], [-2.14, 4.82, 8.15], [-2.57, 0.99, 8.85], [-10.54, -0.98, 8.94], [-3.56, 2.27, 8.72], [-13.48, -2.53, 9.5], [-3.77, 2.71, 10.28], [-13.46, -2.14, 11.04], [-0.72, 0.84, 10.95], [-12.47, -0.87, 11.32], [-12.01, -4.6, 11.47], [-2.69, 5.14, 11.67], [-13.04, -3.45, 11.9], [-11.03, -0.51, 11.89], [-3.77, 1.92, 12.73], [-11.08, -0.19, 13.47], [-3.74, 2.18, 14.32], [-12.95, -1.73, 14.47], [-2.78, 3.44, 14.64], [-12.01, -0.44, 14.76], [-12.53, -4.32, 14.87], [-3.2, 0.85, 15.04], [-13.49, -3.06, 15.19], [-11.08, -0.68, 16.05], [-13.51, -2.8, 16.79], [-11.05, -0.42, 17.64], [-3.2, 2.51, 17.79], [-0.35, 0.84, 17.96], [-2.26, 3.8, 18.08], [-12.53, -0.09, 18.19], [-10.51, -1.76, 18.36], [-3.74, 1.18, 18.51], [-1.33, 3.55, 19.37], [-3.77, 1.44, 20.11], [-13.46, -3.01, 20.96], [-10.42, -0.1, 21.29], [-12.51, -1.74, 21.28], [-12.01, -5.64, 21.4], [-2.76, 4.16, 21.5], [-12.91, -4.33, 21.7], [-11.04, -1.46, 21.9], [-3.73, 0.89, 22.63], [-11.13, -1.33, 23.51], [-3.75, 1.09, 24.22], [-13.06, -2.76, 24.61], [-2.84, 2.37, 24.61], [-12.06, -1.5, 24.82], [-12.56, -5.38, 24.8], [-12.96, -0.17, 25.01], [-1.37, 2.67, 25.2], [-11.16, -1.78, 26.13], [-8.64, -1.36, 7.03], [-10.82, 0.56, 9.0], [-10.38, -3.37, 7.83], [-9.86, 1.62, 8.3], [-9.45, -2.02, 8.15], [-12.32, 0.99, 8.85], [-5.67, -0.98, 8.94], [-10.88, -4.57, 8.72], [-8.6, -2.53, 9.5], [-11.08, -4.13, 10.28], [-8.59, -2.14, 11.04], [-10.47, 0.84, 10.95], [-7.6, -0.87, 11.32], [-9.58, 2.24, 11.47], [-10.01, -1.7, 11.67], [-8.17, -3.45, 11.9], [-6.15, -0.51, 11.89], [-11.08, -4.92, 12.73], [-6.2, -0.19, 13.47], [-11.05, -4.66, 14.32], [-8.07, -1.73, 14.47], [-10.09, -3.4, 14.64], [-7.14, -0.44, 14.76], [-10.09, 2.52, 14.87], [-12.95, 0.85, 15.04], [-8.62, -3.06, 15.19], [-6.2, -0.68, 16.05], [-8.64, -2.8, 16.79], [-6.18, -0.42, 17.64], [-10.51, -4.33, 17.79], [-10.09, 0.84, 17.96], [-9.57, -3.04, 18.08], [-7.66, -0.09, 18.19], [-5.64, -1.76, 18.36], [-11.05, -5.66, 18.51], [-8.64, -3.29, 19.37], [-11.08, -5.4, 20.11], [-8.62, -3.03, 20.96], [-5.67, -0.1, 21.16], [-7.66, -1.78, 21.31], [-9.53, 1.23, 21.44], [-10.1, -2.71, 21.52], [-8.09, -4.36, 21.68], [-6.19, -1.45, 21.88], [-11.06, -5.9, 22.68], [-6.25, -1.22, 23.49], [-11.06, -5.68, 24.28], [-8.21, -2.66, 24.48], [-10.15, -4.41, 24.69], [-7.25, -1.38, 24.75], [-10.1, 1.65, 24.89], [-8.17, -0.07, 24.97], [-8.7, -3.99, 25.28], [-6.47, -1.55, 26.16], [-4.1, 4.22, 48.7], [-3.89, -1.05, 48.97], [-5.23, -2.68, 47.08], [-5.12, 2.37, 46.86], [-4.12, 4.23, 44.56], [-3.92, -1.04, 44.64], [-5.18, -2.72, 42.61], [-5.18, 2.41, 42.61], [-3.96, 4.12, 40.5], [-3.96, -1.01, 40.5], [-5.18, -2.72, 38.4], [-5.18, 2.41, 38.4], [-3.96, 4.12, 36.29], [-3.96, -1.01, 36.29], [-5.18, -2.72, 34.19], [-5.18, 2.41, 34.19], [-3.94, 3.86, 32.04], [-3.95, -0.93, 32.14], [-7.47, 3.99, 29.95], [-5.21, 2.36, 30.02], [-4.63, 3.7, 27.14], [-3.85, -1.16, 28.13], [-6.53, 0.8, 48.7], [-8.76, 2.37, 48.97], [-10.11, 0.74, 47.08], [-7.56, -1.05, 46.86], [-6.56, 0.81, 44.56], [-8.79, 2.38, 44.64], [-10.05, 0.7, 42.61], [-7.61, -1.01, 42.61], [-6.4, 0.7, 40.5], [-8.83, 2.41, 40.5], [-10.05, 0.7, 38.4], [-7.61, -1.01, 38.4], [-6.4, 0.7, 36.29], [-8.83, 2.41, 36.29], [-10.05, 0.7, 34.19], [-7.61, -1.01, 34.19], [-6.28, 0.6, 31.9], [-8.89, 2.35, 32.15], [-9.69, 0.73, 29.94], [-7.52, -0.97, 29.93], [-6.26, -0.12, 27.31], [-8.7, 2.38, 28.04], [-8.97, -2.62, 48.7], [-11.2, -1.05, 48.97], [-12.54, -2.68, 47.08], [-9.99, -4.47, 46.86], [-9.0, -2.61, 44.56], [-11.23, -1.04, 44.64], [-12.49, -2.72, 42.61], [-10.05, -4.43, 42.61], [-8.83, -2.72, 40.5], [-11.27, -1.01, 40.5], [-12.49, -2.72, 38.4], [-10.05, -4.43, 38.4], [-8.83, -2.72, 36.29], [-11.27, -1.01, 36.29], [-12.49, -2.72, 34.19], [-10.05, -4.43, 34.19], [-8.69, -2.75, 32.13], [-11.35, -1.03, 32.15], [-12.34, -2.73, 29.63], [-10.12, -4.49, 29.59], [-8.59, -3.17, 27.65], [-11.24, -0.82, 27.92], [-11.41, -6.04, 48.7], [-1.45, 2.37, 48.97], [-2.79, 0.74, 47.08], [-2.68, 5.79, 46.86], [-11.43, -6.03, 44.56], [-1.48, 2.38, 44.64], [-2.74, 0.7, 42.61], [-2.74, 5.83, 42.61], [-11.27, -6.14, 40.5], [-1.52, 2.41, 40.5], [-2.74, 0.7, 38.4], [-2.74, 5.83, 38.4], [-11.27, -6.14, 36.29], [-1.52, 2.41, 36.29], [-2.74, 0.7, 34.19], [-2.74, 5.83, 34.19], [-13.7, 0.47, 32.06], [-1.56, 2.44, 32.17], [-2.68, 0.53, 30.02], [-2.77, 5.86, 29.96], [-11.38, -6.3, 27.94], [-1.73, 2.58, 27.71]], "relaxed_positions_A": [[-3.77, -1.36, 7.03], [-5.94, 0.56, 9.0], [-7.94, 3.47, 7.83], [-4.99, 1.62, 8.3], [-4.58, -2.02, 8.15], [-7.45, 0.99, 8.85], [-3.23, 5.86, 8.94], [-8.44, 2.27, 8.72], [-6.17, 4.31, 9.5], [-8.65, 2.71, 10.28], [-6.15, 4.7, 11.04], [-5.6, 0.84, 10.95], [-2.73, -0.87, 11.32], [-4.7, 2.24, 11.47], [-5.13, -1.7, 11.67], [-5.73, 3.39, 11.9], [-1.28, -0.51, 11.89], [-8.64, 1.92, 12.73], [-1.33, -0.19, 13.47], [-8.62, 2.18, 14.32], [-3.2, -1.73, 14.47], [-7.66, 3.44, 14.64], [-2.26, -0.44, 14.76], [-5.22, 2.52, 14.87], [-8.07, 0.85, 15.04], [-6.18, 3.78, 15.19], [-1.33, -0.68, 16.05], [-6.2, 4.04, 16.79], [-1.31, -0.42, 17.64], [-8.07, 2.51, 17.79], [-5.22, 0.84, 17.96], [-7.14, 3.8, 18.08], [-2.78, -0.09, 18.19], [-3.2, 5.08, 18.36], [-8.62, 1.18, 18.51], [-6.2, 3.55, 19.37], [-8.64, 1.44, 20.11], [-6.17, 3.82, 20.97], [-0.76, -0.07, 21.08], [-5.2, 5.08, 21.25], [-4.7, 1.18, 21.4], [-5.21, -2.68, 21.53], [-5.63, 2.48, 21.67], [-3.73, 5.43, 21.81], [-8.56, 1.15, 22.72], [-3.73, 5.71, 23.39], [-8.62, 1.32, 24.34], [-5.65, 4.1, 24.15], [-7.63, 2.52, 24.81], [-4.7, 5.34, 24.63], [-5.27, 1.46, 24.71], [-3.22, -0.22, 24.95], [-6.06, 2.85, 25.13], [-3.88, 4.93, 25.95], [-13.51, -1.36, 7.03], [-1.07, 0.56, 9.0], [-3.07, 3.47, 7.83], [-12.3, -5.22, 8.3], [-2.14, 4.82, 8.15], [-2.57, 0.99, 8.85], [-10.54, -0.98, 8.94], [-3.56, 2.27, 8.72], [-13.48, -2.53, 9.5], [-3.77, 2.71, 10.28], [-13.46, -2.14, 11.04], [-0.72, 0.84, 10.95], [-12.47, -0.87, 11.32], [-12.01, -4.6, 11.47], [-2.69, 5.14, 11.67], [-13.04, -3.45, 11.9], [-11.03, -0.51, 11.89], [-3.77, 1.92, 12.73], [-11.08, -0.19, 13.47], [-3.74, 2.18, 14.32], [-12.95, -1.73, 14.47], [-2.78, 3.44, 14.64], [-12.01, -0.44, 14.76], [-12.53, -4.32, 14.87], [-3.2, 0.85, 15.04], [-13.49, -3.06, 15.19], [-11.08, -0.68, 16.05], [-13.51, -2.8, 16.79], [-11.05, -0.42, 17.64], [-3.2, 2.51, 17.79], [-0.35, 0.84, 17.96], [-2.26, 3.8, 18.08], [-12.53, -0.09, 18.19], [-10.51, -1.76, 18.36], [-3.74, 1.18, 18.51], [-1.33, 3.55, 19.37], [-3.77, 1.44, 20.11], [-13.47, -3.01, 20.96], [-10.44, -0.11, 21.27], [-12.51, -1.74, 21.27], [-12.0, -5.64, 21.41], [-2.77, 4.17, 21.49], [-12.92, -4.34, 21.69], [-11.05, -1.46, 21.9], [-3.71, 0.93, 22.64], [-11.13, -1.33, 23.51], [-3.76, 1.12, 24.24], [-13.04, -2.77, 24.62], [-2.82, 2.38, 24.65], [-12.04, -1.5, 24.83], [-12.57, -5.39, 24.79], [-12.95, -0.17, 25.0], [-1.35, 2.67, 25.24], [-11.13, -1.76, 26.13], [-8.64, -1.36, 7.03], [-10.82, 0.56, 9.0], [-10.38, -3.37, 7.83], [-9.86, 1.62, 8.3], [-9.45, -2.02, 8.15], [-12.32, 0.99, 8.85], [-5.67, -0.98, 8.94], [-10.88, -4.57, 8.72], [-8.6, -2.53, 9.5], [-11.08, -4.13, 10.28], [-8.59, -2.14, 11.04], [-10.47, 0.84, 10.95], [-7.6, -0.87, 11.32], [-9.58, 2.24, 11.47], [-10.01, -1.7, 11.67], [-8.17, -3.45, 11.9], [-6.15, -0.51, 11.89], [-11.08, -4.92, 12.73], [-6.2, -0.19, 13.47], [-11.05, -4.66, 14.32], [-8.07, -1.73, 14.47], [-10.09, -3.4, 14.64], [-7.14, -0.44, 14.76], [-10.09, 2.52, 14.87], [-12.95, 0.85, 15.04], [-8.62, -3.06, 15.19], [-6.2, -0.68, 16.05], [-8.64, -2.8, 16.79], [-6.18, -0.42, 17.64], [-10.51, -4.33, 17.79], [-10.09, 0.84, 17.96], [-9.57, -3.04, 18.08], [-7.66, -0.09, 18.19], [-5.64, -1.76, 18.36], [-11.05, -5.66, 18.51], [-8.64, -3.29, 19.37], [-11.08, -5.4, 20.11], [-8.62, -3.02, 20.97], [-5.65, -0.1, 21.16], [-7.66, -1.77, 21.3], [-9.54, 1.23, 21.44], [-10.1, -2.71, 21.51], [-8.09, -4.36, 21.67], [-6.19, -1.44, 21.89], [-11.06, -5.9, 22.68], [-6.26, -1.23, 23.49], [-11.06, -5.68, 24.29], [-8.19, -2.68, 24.52], [-10.15, -4.4, 24.7], [-7.24, -1.39, 24.78], [-10.12, 1.62, 24.86], [-8.17, -0.08, 24.97], [-8.69, -4.01, 25.31], [-6.43, -1.53, 26.17], [-4.1, 4.21, 48.67], [-3.89, -1.07, 48.94], [-5.24, -2.69, 47.05], [-5.13, 2.36, 46.83], [-4.13, 4.22, 44.53], [-3.92, -1.05, 44.61], [-5.18, -2.73, 42.58], [-5.18, 2.4, 42.58], [-3.97, 4.11, 40.47], [-3.97, -1.02, 40.47], [-5.18, -2.73, 38.37], [-5.18, 2.4, 38.37], [-3.97, 4.11, 36.26], [-3.97, -1.02, 36.26], [-5.18, -2.73, 34.16], [-5.18, 2.4, 34.16], [-3.92, 3.85, 32.03], [-3.94, -0.97, 32.13], [-7.45, 3.95, 29.95], [-5.16, 2.32, 30.01], [-4.68, 3.69, 27.1], [-3.84, -1.17, 28.15], [-6.54, 0.79, 48.67], [-8.77, 2.35, 48.94], [-10.11, 0.73, 47.05], [-7.56, -1.06, 46.83], [-6.57, 0.8, 44.53], [-8.8, 2.37, 44.61], [-10.06, 0.69, 42.58], [-7.62, -1.02, 42.58], [-6.4, 0.69, 40.47], [-8.84, 2.4, 40.47], [-10.06, 0.69, 38.37], [-7.62, -1.02, 38.37], [-6.4, 0.69, 36.26], [-8.84, 2.4, 36.26], [-10.06, 0.69, 34.16], [-7.62, -1.02, 34.16], [-6.27, 0.61, 31.87], [-8.88, 2.36, 32.14], [-9.64, 0.74, 29.89], [-7.5, -1.01, 29.93], [-6.24, -0.14, 27.37], [-8.67, 2.39, 28.01], [-8.98, -2.64, 48.67], [-11.2, -1.07, 48.94], [-12.55, -2.69, 47.05], [-10.0, -4.48, 46.83], [-9.0, -2.62, 44.53], [-11.23, -1.05, 44.61], [-12.5, -2.73, 42.58], [-10.06, -4.44, 42.58], [-8.84, -2.73, 40.47], [-11.28, -1.02, 40.47], [-12.5, -2.73, 38.37], [-10.06, -4.44, 38.37], [-8.84, -2.73, 36.26], [-11.28, -1.02, 36.26], [-12.5, -2.73, 34.16], [-10.06, -4.44, 34.16], [-8.74, -2.75, 32.16], [-11.31, -1.06, 32.13], [-12.26, -2.71, 29.66], [-10.05, -4.51, 29.64], [-8.61, -3.19, 27.66], [-11.15, -0.82, 27.94], [-11.42, -6.06, 48.67], [-1.46, 2.35, 48.94], [-2.8, 0.73, 47.05], [-2.69, 5.78, 46.83], [-11.44, -6.04, 44.53], [-1.49, 2.37, 44.61], [-2.75, 0.69, 42.58], [-2.75, 5.82, 42.58], [-11.28, -6.15, 40.47], [-1.53, 2.4, 40.47], [-2.75, 0.69, 38.37], [-2.75, 5.82, 38.37], [-11.28, -6.15, 36.26], [-1.53, 2.4, 36.26], [-2.75, 0.69, 34.16], [-2.75, 5.82, 34.16], [-13.72, 0.44, 32.05], [-1.52, 2.41, 32.14], [-2.65, 0.5, 30.03], [-2.73, 5.81, 29.95], [-11.36, -6.26, 27.98], [-1.59, 2.59, 27.75]], "largest_force_eV_per_A": 0.054}, "notes_on_the_results": {"warnings": ["The slab of SiO₂ carries a field, by which its levels are put 1.04 eV higher at the interface than in its middle. The values are less sure for that.", "Alone, the slab of SiO₂ has states deep in its gap, as a face that isn't fully reconstructed does. Its bare levels, the dipole and the work may therefore be far from a real surface's, and so may the line-up where the crystals hardly bond.", "The joined cell has next to no gap in r²SCAN, so the offsets depend on how the states there are filled.", "Alone, the slab of SiO₂ has rearranged, moving an atom of O by 1.9 Å. Its bare levels are that slab's, and the work is measured against it."]}, "run_times": ["structure search with the learned potential PET-MAD and D3 (250 atoms): 716 s on 16 vCPUs (Intel Xeon).", "r²SCAN+rVV10 potentials and edges of a bulk crystal in our DFT code, 2 runs (2 to 9 atoms): 3 to 8 s each on 16 vCPUs (AMD EPYC).", "HSE06 band edges of a bulk crystal in our DFT code, 2 runs (2 to 9 atoms): 5 to 16 s each on 16 vCPUs (AMD EPYC).", "r²SCAN+rVV10 relaxation of a slab in our DFT code, 3 runs (88 to 250 atoms): 95 to 919 s each on 16 vCPUs (AMD EPYC).", "r²SCAN+rVV10 single point of a slab in our DFT code, 3 runs (88 to 250 atoms): 83 to 511 s each on 16 vCPUs (AMD EPYC)."]}